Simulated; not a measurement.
{"material": "Pn-3m Cu₂O(110) on P-4m2 InGaSb₂(001) [zincblende (100)]", "family": "junctions of semiconductors and insulators", "design": {"substrate": "InGaSb2", "film": "Cu2O", "fit": 1}, "method": "One abrupt interface between two stoichiometric slabs in vacuum, at 0 K, with the film strained to the substrate. Indices are on the axes of each space group's standard setting. Each crystal was relaxed beforehand in r²SCAN+rVV10 in VASP. The learned potential PET-MAD ranked its faces and endings, and with D3 chose the arrangement, and but for magnetic metals and some other magnets set the film's thinning and inner displacements and each slab's far face, which DFT holds as they are. r²SCAN+rVV10 in our DFT code (PAW, 480 eV, dipole correction) relaxed up to 6 Å on each side of the interface, and the same atoms of each slab alone, for up to three pairs of endings. The values are those of the pair with the highest work of separation less the cost of its two cuts, which is the potential's less what the bare slabs gain in DFT. A further search with PET-MAD and D3 then tried InGaSb₂(001) with endings that keep alternate atoms of a plane, as on a chessboard. Its best pair of endings was relaxed in the same way, with its next if that was within 0.5 J/m², unless the potential put them over 1.5 J/m² behind the first search's best. They're ranked against single points of the first search's leading pair on that build, whose relaxed bare film they use where they share it. In that ranking the cuts' costs are from the bare slabs' DFT energies. Any lead of under 0.4 J/m² then counts as a tie, as does one against a further pair that rests on the cost of a slab whose two faces are unlike. Band edges are those of the unstrained bulk crystals in HSE06, plus any spin–orbit shift, lined up by the atoms' potentials in each slab's middle, and followed to the interface along any field there. The spin–orbit shifts of InGaSb₂ are HSE06's own, on that build. They're how far the whole zone's edges move, against the mean potential, when the coupling is turned on. The spin–orbit shifts of Cu₂O are from r²SCAN in VASP.", "check_against_measurements": {"summary": "The valence offsets were compared with published measurements on 103 pairs, whatever face was measured, and the conduction offsets on 40, many of them derived from measured gaps. They were 0.91 and 0.93 eV off (root mean square). Half of the valence offsets were within 0.38 eV, but 19 missed by over 1 eV, and the worst by 3.9 eV. Sorted afterwards, those with a face that is said to be made neutral by a partly filled plane, or with a warning of a field, did no better than predicting no change, and those with a gap of over 6 eV were about 1.2 eV off. The work and the dipole are unchecked. About a fifth of the library was added after this comparison: most of its magnets, ordered alloys and semimetals, every crystal of over 24 atoms, and those with Pr, Nd or a noble gas.", "properties": {"valence offset": {"bar": "missed, with a mean error in a change of 0.92 eV, against a bar of 0.35 and 1.76 for predicting no change", "least_change_taken_as_resolved": "0.95 eV"}, "conduction offset": {"bar": "missed, with a mean error in a change of 0.70 eV, against a bar of 0.35 and 1.42 for predicting no change", "least_change_taken_as_resolved": "0.95 eV"}}}, "warnings": ["Under this face, InGaSb₂'s ordered cell has planes with unlike shares of In and Ga, where a random alloy's are alike. So its bare levels and the values belong to this ordering and ending, and needn't be the alloy's.", "InGaSb₂ is a small ordered cell, which stands for a crystal whose mixed atoms are usually disordered. Its gap and band edges may differ from a random one's by a few tenths of an eV.", "Nothing tests how far the two crystals would react in time, or whether this interface could be grown. Other faces, endings or oxygen contents can give very different values."], "caution": "Some of these results are doubtful; see the notes after them.", "substrate": {"formula": "InGaSb2", "space_group": "P-4m2", "lattice_lengths_A": [4.445, 4.445, 6.388], "face": "(001)", "cells_in_the_ending": 2, "outer_planes_before_relaxing": "In, Sb₂ at 1.7 Å", "on_the_relaxed_bare_face": "each element's outermost atom lies at a depth of 0.0 Å for In, 0.3 Å for Sb and 1.9 Å for Ga", "hse06_gap_eV": 0.08, "r2scan_rvv10_gap_without_spin_orbit_coupling_eV": 0.06, "spin_orbit_coupling_included": true, "bare_ionisation_energy_eV": 4.08, "bare_electron_affinity_eV": 3.99}, "film": {"formula": "Cu2O", "space_group": "Pn-3m", "lattice_lengths_A": [4.24, 4.24, 4.24], "face": "(110)", "cells_in_the_ending": 1, "outer_planes_before_relaxing": "Cu, Cu₂O₂ at 1.5 Å, Cu₂ at 3.0 Å (the cut goes through a plane of Cu₂, and leaves it partly filled, with Cu)", "on_the_relaxed_bare_face": "each element's outermost atom lies at a depth of 0.0 Å for Cu and 0.4 Å for O", "note": "The lattice lengths are the unstrained crystal's, and the bare levels the strained film's.", "hse06_gap_eV": 1.95, "r2scan_rvv10_gap_without_spin_orbit_coupling_eV": 0.79, "spin_orbit_coupling_included": true, "bare_ionisation_energy_eV": null, "bare_electron_affinity_eV": null}, "fit": "3 cells of Cu₂O(110) on 4 of InGaSb₂(001), with [1-10] along [110], in 79.0 Å² and 208 atoms; the film is strained by +4.8% and −1.2% in the plane and −3.3% along its normal", "values": {"valence_offset_eV": -1.16, "conduction_offset_eV": 0.7, "work_of_separation_J_per_m2": null, "shortest_distance_across_A": 2.21, "interface_dipole_eV": null, "alignment": "straddling (type I), with the lower conduction edge in InGaSb₂ and the higher valence edge in InGaSb₂"}, "standard_errors": {"work_of_separation_J_per_m2": null, "valence_offset_eV": 0.02, "conduction_offset_eV": 0.02, "interface_dipole_eV": null, "shortest_distance_across_A": 0.14}, "definitions": {"valence_offset_eV": "The film's valence edge less the substrate's.", "conduction_offset_eV": "The film's conduction edge less the substrate's.", "work_of_separation_J_per_m2": "The energy to part the interface into two relaxed slabs, with the film still strained.", "shortest_distance_across_A": "The shortest distance between an atom of the substrate and one of the film.", "interface_dipole_eV": "How far joining raises the film's levels against the substrate's, from where a common vacuum level puts them.", "standard_errors": "Rough allowances for tied endings, a field in a slab, charge in r²SCAN's bands or a semimetal's gap on the k-mesh. They aren't statistical, and leave out the method's own error."}, "search": ["InGaSb₂(001) is made neutral by a partly filled outer plane, and ends, before relaxing and in 2 cells of its face, in In, Sb₂ at 1.7 Å", "Cu₂O ends, before relaxing and in one cell of its face, in Cu, Cu₂O₂ at 1.5 Å, Cu₂ at 3.0 Å (the cut goes through a plane of Cu₂, and leaves it partly filled, with Cu)", "InGaSb₂'s indices are on its ordered cell's axes, and its (001) is the (100) face of its parent zincblende"], "other_endings": null, "bonding": "shortest distance across 2.21 Å (O–In, the film's atom first); contacts within 1.17 times their covalent radii and 0.7 Å of both atoms' shortest: O–In 2.5 per nm² at 2.21–2.24 Å, Cu–Sb 7.6 per nm² at 2.49–3.08 Å, Cu–In 5.1 per nm² at 2.80–2.86 Å", "structure": {"cell_A": [[4.445, 4.445, 0.0], [-8.889, 8.889, 0.0], [0.0, 0.0, 60.48]], "symbols": "In Sb Sb Ga Ga Sb Sb In In Sb Sb Ga Ga Sb Sb In In Sb Sb Ga Ga Sb Sb In In Sb Sb Ga Ga Sb Sb In In Sb Sb Ga Ga Sb Sb In In Sb Sb Ga Ga Sb Sb In In Sb Sb Ga Ga Sb Sb In In Sb Sb Ga Ga Sb Sb In Cu Cu Cu O O Cu Cu Cu Cu O O Cu Cu Cu Cu O O Cu Cu Cu Cu O O Cu Cu Cu Cu O O Cu Cu Cu Cu O O Cu Cu Cu Cu O O Cu Cu Cu Cu O O Cu Cu Cu Cu O O Cu Cu Cu Cu O O Cu Cu Cu Cu O O Cu Cu Cu Cu O O Cu Cu Cu Cu O O Cu Cu Cu Cu O O Cu Cu Cu Cu O O Cu Cu Cu Cu O O Cu Cu Cu Cu O O Cu Cu Cu Cu O O Cu Cu Cu Cu O O Cu Cu Cu Cu O O Cu Cu Cu Cu O O Cu Cu Cu Cu O O Cu Cu Cu Cu O O Cu Cu Cu Cu O O Cu", "substrate_atoms": 64, "positions_from_the_learned_potential_A": [[-0.0, 0.01, 7.07], [-0.0, 6.23, 7.22], [-0.0, 2.68, 7.23], [-2.23, 6.67, 8.77], [-2.23, 2.23, 8.77], [2.25, 4.45, 10.3], [-2.24, 4.45, 10.3], [0.0, 0.0, 12.0], [0.0, 4.44, 12.0], [0.0, 6.67, 13.7], [0.0, 2.22, 13.7], [-2.22, 6.67, 15.19], [-2.22, 2.22, 15.19], [2.22, 4.44, 16.68], [-2.22, 4.44, 16.68], [0.0, 0.0, 18.38], [0.0, 4.44, 18.38], [0.0, 6.67, 20.09], [0.0, 2.22, 20.09], [-2.22, 6.67, 21.58], [-2.22, 2.22, 21.58], [2.22, 4.44, 23.06], [-2.22, 4.44, 23.06], [0.0, 0.0, 24.77], [0.0, 4.44, 24.77], [-0.06, 6.66, 26.46], [-0.03, 2.24, 26.49], [-2.2, 6.64, 28.08], [2.11, 6.73, 27.95], [2.38, 4.54, 29.5], [-2.41, 4.41, 29.53], [0.05, 3.31, 30.58], [-4.45, 4.46, 7.07], [-4.45, 10.67, 7.22], [-4.45, 7.13, 7.23], [2.22, 2.23, 8.77], [-6.67, 6.67, 8.77], [-2.2, 8.89, 10.3], [-6.69, 8.9, 10.3], [-4.44, 4.44, 12.0], [-4.44, 8.89, 12.0], [-4.44, 11.11, 13.7], [-4.44, 6.67, 13.7], [2.22, 2.22, 15.19], [-6.67, 6.67, 15.19], [-2.22, 8.89, 16.68], [-6.67, 8.89, 16.68], [-4.44, 4.44, 18.38], [-4.44, 8.89, 18.38], [-4.44, 11.11, 20.09], [-4.44, 6.67, 20.09], [2.22, 2.22, 21.58], [-6.67, 6.67, 21.58], [-2.22, 8.89, 23.06], [-6.67, 8.89, 23.06], [-4.44, 4.44, 24.77], [-4.44, 8.89, 24.77], [-4.39, 11.09, 26.45], [-4.37, 6.68, 26.49], [2.28, 2.46, 27.86], [-6.6, 6.62, 27.91], [-1.99, 8.94, 29.56], [-6.91, 8.95, 29.22], [-4.54, 9.11, 30.84], [-2.53, 7.12, 53.41], [-2.44, 9.38, 52.65], [-4.79, 7.04, 52.65], [-1.23, 5.83, 52.89], [-5.11, 5.26, 52.73], [-4.26, 4.42, 51.36], [-1.83, 6.45, 51.19], [-4.57, 6.97, 49.89], [-2.37, 9.18, 49.89], [-3.41, 3.58, 49.93], [-2.76, 7.37, 49.86], [-1.95, 6.56, 48.46], [-4.17, 4.34, 48.45], [-2.32, 9.15, 47.0], [-4.54, 6.93, 47.0], [-1.15, 5.76, 47.0], [-4.97, 5.13, 47.0], [-4.17, 4.34, 45.56], [-1.95, 6.56, 45.55], [-4.54, 6.92, 44.1], [-2.32, 9.15, 44.1], [-3.37, 3.54, 44.1], [-2.74, 7.35, 44.11], [-1.95, 6.56, 42.66], [-4.17, 4.34, 42.65], [-2.32, 9.15, 41.2], [-4.54, 6.93, 41.2], [-1.15, 5.76, 41.21], [-4.97, 5.13, 41.21], [-4.17, 4.34, 39.76], [-1.95, 6.56, 39.75], [-4.54, 6.92, 38.31], [-2.32, 9.15, 38.3], [-3.37, 3.54, 38.31], [-2.74, 7.35, 38.31], [-1.95, 6.56, 36.86], [-4.17, 4.34, 36.85], [-2.33, 9.16, 35.45], [-4.55, 6.93, 35.43], [-1.23, 5.71, 35.42], [-4.99, 5.14, 35.43], [0.17, 8.7, 33.99], [-2.03, 6.45, 33.93], [-4.51, 6.82, 32.59], [-2.24, 8.99, 32.58], [0.87, 7.81, 32.56], [-2.75, 7.21, 32.46], [-0.05, 8.64, 31.07], [-5.5, 10.08, 53.41], [-5.4, 12.35, 52.65], [-7.75, 10.0, 52.65], [-4.19, 8.79, 52.89], [-8.07, 8.23, 52.73], [-7.22, 7.39, 51.36], [-4.8, 9.41, 51.19], [-7.54, 9.94, 49.89], [-5.33, 12.15, 49.89], [-6.38, 6.54, 49.93], [-5.72, 10.34, 49.86], [-4.91, 9.52, 48.46], [-7.13, 7.3, 48.45], [-5.28, 12.11, 47.0], [-7.5, 9.89, 47.0], [-4.12, 8.72, 47.0], [-7.93, 8.09, 47.0], [-7.13, 7.3, 45.56], [-4.91, 9.52, 45.55], [-7.5, 9.89, 44.1], [-5.28, 12.11, 44.1], [-6.34, 6.5, 44.1], [-5.71, 10.32, 44.11], [-4.91, 9.52, 42.66], [-7.13, 7.3, 42.65], [-5.28, 12.11, 41.2], [-7.5, 9.89, 41.2], [-4.12, 8.72, 41.21], [-7.93, 8.09, 41.21], [-7.13, 7.3, 39.76], [-4.91, 9.52, 39.75], [-7.5, 9.89, 38.31], [-5.28, 12.11, 38.3], [-6.34, 6.5, 38.31], [-5.71, 10.32, 38.31], [-4.91, 9.52, 36.86], [-7.13, 7.3, 36.85], [-5.23, 12.2, 35.42], [-7.42, 9.95, 35.44], [-4.13, 8.73, 35.41], [-7.88, 8.16, 35.43], [-7.08, 7.23, 34.06], [-4.77, 9.61, 33.93], [-7.22, 10.02, 32.74], [-4.93, 12.2, 32.66], [-6.31, 6.39, 32.62], [-5.41, 10.43, 32.39], [-6.95, 7.72, 31.41], [0.43, 4.16, 53.41], [0.53, 6.42, 52.65], [-1.82, 4.07, 52.65], [1.73, 2.87, 52.89], [-2.14, 2.3, 52.73], [-1.3, 1.46, 51.36], [1.13, 3.49, 51.19], [-1.61, 4.01, 49.89], [0.59, 6.22, 49.89], [-0.45, 0.62, 49.93], [0.2, 4.41, 49.86], [1.02, 3.6, 48.46], [-1.21, 1.37, 48.45], [0.65, 6.18, 47.0], [-1.58, 3.97, 47.0], [1.81, 2.8, 47.0], [-2.0, 2.17, 47.0], [-1.21, 1.37, 45.56], [1.02, 3.59, 45.55], [-1.58, 3.96, 44.1], [0.64, 6.19, 44.1], [-0.41, 0.58, 44.1], [0.22, 4.39, 44.11], [1.02, 3.6, 42.66], [-1.21, 1.37, 42.65], [0.65, 6.18, 41.2], [-1.58, 3.97, 41.2], [1.81, 2.8, 41.21], [-2.0, 2.17, 41.21], [-1.21, 1.37, 39.76], [1.02, 3.59, 39.75], [-1.58, 3.96, 38.31], [0.64, 6.19, 38.3], [-0.41, 0.58, 38.31], [0.22, 4.39, 38.31], [1.02, 3.6, 36.86], [-1.21, 1.37, 36.85], [0.57, 6.11, 35.44], [-1.68, 3.93, 35.48], [1.88, 2.86, 35.42], [-2.1, 2.13, 35.45], [-1.16, 1.42, 34.04], [0.96, 3.55, 33.98], [-1.8, 3.86, 32.79], [0.46, 6.03, 32.74], [-0.15, 0.69, 32.73], [0.02, 4.25, 32.58], [0.08, 0.57, 30.77]], "relaxed_positions_A": [[-0.0, 0.01, 7.07], [-0.0, 6.23, 7.22], [-0.0, 2.68, 7.23], [-2.23, 6.67, 8.77], [-2.23, 2.23, 8.77], [2.25, 4.45, 10.3], [-2.24, 4.45, 10.3], [0.0, 0.0, 12.0], [0.0, 4.44, 12.0], [0.0, 6.67, 13.7], [0.0, 2.22, 13.7], [-2.22, 6.67, 15.19], [-2.22, 2.22, 15.19], [2.22, 4.44, 16.68], [-2.22, 4.44, 16.68], [0.0, 0.0, 18.38], [0.0, 4.44, 18.38], [0.0, 6.67, 20.09], [0.0, 2.22, 20.09], [-2.22, 6.67, 21.58], [-2.22, 2.22, 21.58], [2.22, 4.44, 23.06], [-2.22, 4.44, 23.06], [0.0, 0.0, 24.77], [0.0, 4.44, 24.77], [-0.06, 6.66, 26.45], [-0.03, 2.24, 26.5], [-2.19, 6.66, 28.06], [2.11, 6.75, 27.95], [2.38, 4.56, 29.5], [-2.4, 4.44, 29.54], [0.05, 3.33, 30.58], [-4.45, 4.46, 7.07], [-4.45, 10.67, 7.22], [-4.45, 7.13, 7.23], [2.22, 2.23, 8.77], [-6.67, 6.67, 8.77], [-2.2, 8.89, 10.3], [-6.69, 8.9, 10.3], [-4.44, 4.44, 12.0], [-4.44, 8.89, 12.0], [-4.44, 11.11, 13.7], [-4.44, 6.67, 13.7], [2.22, 2.22, 15.19], [-6.67, 6.67, 15.19], [-2.22, 8.89, 16.68], [-6.67, 8.89, 16.68], [-4.44, 4.44, 18.38], [-4.44, 8.89, 18.38], [-4.44, 11.11, 20.09], [-4.44, 6.67, 20.09], [2.22, 2.22, 21.58], [-6.67, 6.67, 21.58], [-2.22, 8.89, 23.06], [-6.67, 8.89, 23.06], [-4.44, 4.44, 24.77], [-4.44, 8.89, 24.77], [-4.39, 11.09, 26.45], [-4.37, 6.68, 26.48], [2.29, 2.46, 27.87], [-6.6, 6.62, 27.92], [-1.97, 8.94, 29.55], [-6.85, 8.95, 29.23], [-4.5, 9.07, 30.85], [-2.55, 7.12, 53.42], [-2.45, 9.38, 52.67], [-4.8, 7.04, 52.67], [-1.24, 5.83, 52.9], [-5.12, 5.26, 52.75], [-4.28, 4.42, 51.38], [-1.85, 6.45, 51.2], [-4.59, 6.97, 49.91], [-2.38, 9.19, 49.91], [-3.43, 3.58, 49.95], [-2.78, 7.37, 49.88], [-1.96, 6.56, 48.47], [-4.18, 4.34, 48.47], [-2.33, 9.15, 47.02], [-4.56, 6.93, 47.02], [-1.17, 5.76, 47.02], [-4.98, 5.13, 47.02], [-4.18, 4.34, 45.57], [-1.96, 6.56, 45.57], [-4.55, 6.92, 44.12], [-2.33, 9.15, 44.12], [-3.39, 3.54, 44.12], [-2.76, 7.35, 44.12], [-1.96, 6.56, 42.67], [-4.18, 4.34, 42.67], [-2.33, 9.15, 41.22], [-4.56, 6.93, 41.22], [-1.17, 5.76, 41.22], [-4.98, 5.13, 41.22], [-4.18, 4.34, 39.77], [-1.96, 6.56, 39.77], [-4.55, 6.92, 38.32], [-2.33, 9.15, 38.32], [-3.39, 3.54, 38.32], [-2.76, 7.35, 38.32], [-1.96, 6.56, 36.87], [-4.18, 4.34, 36.87], [-2.35, 9.15, 35.45], [-4.57, 6.94, 35.43], [-1.24, 5.71, 35.43], [-5.0, 5.14, 35.45], [0.14, 8.68, 34.01], [-2.06, 6.46, 33.94], [-4.52, 6.82, 32.57], [-2.24, 8.97, 32.61], [0.86, 7.8, 32.58], [-2.76, 7.2, 32.45], [-0.01, 8.66, 31.06], [-5.51, 10.09, 53.42], [-5.41, 12.35, 52.67], [-7.76, 10.0, 52.67], [-4.21, 8.79, 52.9], [-8.08, 8.23, 52.75], [-7.24, 7.39, 51.38], [-4.81, 9.41, 51.2], [-7.55, 9.94, 49.91], [-5.35, 12.15, 49.91], [-6.39, 6.54, 49.95], [-5.74, 10.34, 49.88], [-4.92, 9.52, 48.47], [-7.15, 7.3, 48.47], [-5.3, 12.11, 47.02], [-7.52, 9.89, 47.02], [-4.13, 8.73, 47.02], [-7.94, 8.1, 47.02], [-7.15, 7.3, 45.57], [-4.92, 9.52, 45.57], [-7.52, 9.89, 44.12], [-5.3, 12.11, 44.12], [-6.35, 6.5, 44.12], [-5.72, 10.32, 44.12], [-4.92, 9.52, 42.67], [-7.15, 7.3, 42.67], [-5.3, 12.11, 41.22], [-7.52, 9.89, 41.22], [-4.13, 8.73, 41.22], [-7.94, 8.1, 41.22], [-7.15, 7.3, 39.77], [-4.92, 9.52, 39.77], [-7.52, 9.89, 38.32], [-5.3, 12.11, 38.32], [-6.35, 6.5, 38.32], [-5.72, 10.32, 38.32], [-4.92, 9.52, 36.87], [-7.15, 7.3, 36.87], [-5.23, 12.2, 35.43], [-7.42, 9.95, 35.45], [-4.15, 8.74, 35.41], [-7.88, 8.16, 35.44], [-7.07, 7.24, 34.06], [-4.79, 9.63, 33.93], [-7.21, 10.05, 32.71], [-4.93, 12.21, 32.66], [-6.32, 6.38, 32.62], [-5.4, 10.44, 32.38], [-6.94, 7.74, 31.43], [0.42, 4.16, 53.42], [0.51, 6.42, 52.67], [-1.84, 4.07, 52.67], [1.72, 2.87, 52.9], [-2.16, 2.3, 52.75], [-1.31, 1.46, 51.38], [1.11, 3.49, 51.2], [-1.62, 4.01, 49.91], [0.58, 6.22, 49.91], [-0.47, 0.62, 49.95], [0.19, 4.41, 49.88], [1.0, 3.6, 48.47], [-1.22, 1.37, 48.47], [0.63, 6.18, 47.02], [-1.59, 3.97, 47.02], [1.8, 2.8, 47.02], [-2.02, 2.17, 47.02], [-1.22, 1.37, 45.57], [1.0, 3.6, 45.57], [-1.59, 3.96, 44.12], [0.63, 6.19, 44.12], [-0.43, 0.58, 44.12], [0.2, 4.39, 44.12], [1.0, 3.6, 42.67], [-1.22, 1.37, 42.67], [0.63, 6.18, 41.22], [-1.59, 3.97, 41.22], [1.8, 2.8, 41.22], [-2.02, 2.17, 41.22], [-1.22, 1.37, 39.77], [1.0, 3.6, 39.77], [-1.59, 3.96, 38.32], [0.63, 6.19, 38.32], [-0.43, 0.58, 38.32], [0.2, 4.39, 38.32], [1.0, 3.6, 36.87], [-1.22, 1.37, 36.87], [0.55, 6.12, 35.45], [-1.69, 3.93, 35.48], [1.87, 2.86, 35.43], [-2.1, 2.13, 35.46], [-1.17, 1.4, 34.05], [0.96, 3.57, 34.0], [-1.8, 3.82, 32.82], [0.43, 6.02, 32.72], [-0.13, 0.69, 32.74], [0.01, 4.23, 32.59], [0.08, 0.53, 30.77]], "largest_force_eV_per_A": 0.034}, "notes_on_the_results": {"warnings": ["InGaSb₂'s bare levels, and so the dipole, are those of its partly filled plane, and may be far from a real surface's. So may the line-up, where the crystals hardly bond.", "Spin–orbit coupling may close or invert InGaSb₂'s gap, so its edges may be out by a few tenths of an eV.", "Cu₂O's bare levels, and so the dipole, are those of its partly filled plane, and may be far from a real surface's. So may the line-up, where the crystals hardly bond.", "The joined cell has next to no gap in r²SCAN, so the offsets depend on how the states there are filled.", "The joined cell has rearranged, moving an atom of In in InGaSb₂ by 1.3 Å and an atom of Cu in Cu₂O by 1.6 Å, and another search could end elsewhere.", "Alone, the slab of InGaSb₂ has rearranged, moving an atom of In by 1.3 Å. Its bare levels are that slab's, and the work is measured against it.", "Another arrangement ties with the reported one, so its values could have come first.", "The comparison with measurements had no search of the whole zone, and took every spin–orbit shift from r²SCAN, so it doesn't test how the edges of InGaSb₂ are found here."], "why_null": "Values of other_endings, bare_ionisation_energy_eV, bare_electron_affinity_eV, work_of_separation_J_per_m2 and interface_dipole_eV that aren't known to be sound are left out."}, "run_times": ["structure search with the learned potential PET-MAD and D3 (208 atoms): 418 s on 16 vCPUs (AMD EPYC).", "r²SCAN+rVV10 potentials and edges of a bulk crystal in our DFT code, 2 runs (4 to 6 atoms): 4 to 6 s each on 16 vCPUs (AMD EPYC).", "HSE06 band edges of a bulk crystal in our DFT code, 2 runs (4 to 6 atoms): 6 to 9 s each on 16 vCPUs (AMD EPYC).", "r²SCAN+rVV10 relaxation of a slab in our DFT code, 5 runs (64 to 208 atoms): 112 to 1,738 s each on 16 vCPUs (Intel Xeon).", "r²SCAN+rVV10 single point of a slab in our DFT code, 5 runs (64 to 208 atoms): 66 to 551 s each on 16 vCPUs (AMD EPYC, Intel Xeon).", "structure search with the learned potential PET-MAD and D3 (208 atoms): 685 s on 16 vCPUs (AMD EPYC).", "r²SCAN+rVV10 single point of a slab in our DFT code, 3 runs (208 atoms): 172 to 567 s each on 32 vCPUs (AMD EPYC, Intel Xeon).", "r²SCAN+rVV10 single point of a slab in our DFT code, 3 runs (64 atoms): 71 to 110 s each on 8 vCPUs (AMD EPYC).", "r²SCAN+rVV10 single point of a slab in our DFT code (144 atoms): 190 s on 16 vCPUs (AMD EPYC).", "potentials and band edges of a bulk crystal in our DFT code, in r²SCAN+rVV10, 2 runs (4 to 6 atoms): 4 s each on 16 vCPUs (AMD EPYC, Intel Xeon).", "r²SCAN+rVV10 relaxation of a slab in our DFT code, 2 runs (208 atoms): 391 to 606 s each on 32 vCPUs (AMD EPYC).", "r²SCAN+rVV10 relaxation of a slab in our DFT code, 2 runs (64 atoms): 197 to 220 s each on 16 vCPUs (AMD EPYC).", "energies of bare slabs, with their faces cut and relaxed, in the learned potential PET-MAD with D3, 2 runs (64 atoms): 24 to 25 s each on 4 vCPUs (AMD EPYC).", "HSE06 band edges of InGaSb₂, at listed points and over the zone, in our DFT code (4 atoms): 8 s on 16 vCPUs (AMD EPYC).", "HSE06 band edges of InGaSb₂ over the zone, without and with spin–orbit coupling, each started from r²SCAN, in our DFT code (4 atoms): 70 s on 16 vCPUs (Intel Xeon).", "HSE06 band edges of Cu₂O, at listed points and over the zone, in our DFT code (6 atoms): 9 s on 16 vCPUs (AMD EPYC)."]}